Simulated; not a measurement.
{"material": "Pbcm CaNb₂O₄(011) on P2₁/c HfO₂(10-1)", "family": "junctions of semiconductors and insulators", "design": {"substrate": "HfO2", "film": "CaNb2O4", "fit": 1}, "method": "One abrupt interface between two stoichiometric slabs in vacuum, at 0 K, with the film strained to the substrate. Indices are on the axes of each space group's standard setting. Each crystal was relaxed beforehand in r²SCAN+rVV10 in VASP. The learned potential PET-MAD ranked its faces and endings, and with D3 chose the arrangement, and but for magnetic metals and some other magnets set the film's thinning and inner displacements and each slab's far face, which DFT holds as they are. r²SCAN+rVV10 in our DFT code (PAW, 480 eV, dipole correction) relaxed up to 6 Å on each side of the interface, and the same atoms of each slab alone, for up to three pairs of endings. The values are those of the pair with the highest work of separation less the cost of its two cuts, which is the potential's less what the bare slabs gain in DFT. Band edges are those of the unstrained bulk crystals in HSE06, plus any spin–orbit shift from r²SCAN in VASP, lined up by the atoms' potentials in each slab's middle, and followed to the interface along any field there.", "check_against_measurements": {"summary": "The valence offsets were compared with published measurements on 103 pairs, whatever face was measured, and the conduction offsets on 40, many of them derived from measured gaps. They were 0.91 and 0.93 eV off (root mean square). Half of the valence offsets were within 0.38 eV, but 19 missed by over 1 eV, and the worst by 3.9 eV. Sorted afterwards, those with a face that is said to be made neutral by a partly filled plane, or with a warning of a field, did no better than predicting no change, and those with a gap of over 6 eV were about 1.2 eV off. The work and the dipole are unchecked. About a fifth of the library was added after this comparison: most of its magnets, ordered alloys and semimetals, every crystal of over 24 atoms, and those with Pr, Nd or a noble gas.", "properties": {"valence offset": {"bar": "missed, with a mean error in a change of 0.92 eV, against a bar of 0.35 and 1.76 for predicting no change", "least_change_taken_as_resolved": "0.95 eV"}, "conduction offset": {"bar": "missed, with a mean error in a change of 0.70 eV, against a bar of 0.35 and 1.42 for predicting no change", "least_change_taken_as_resolved": "0.95 eV"}}}, "warnings": ["Only those faces of CaNb₂O₄ that have small cells were tried, so it may have one of lower energy.", "Nothing tests how far the two crystals would react in time, or whether this interface could be grown. Other faces, endings or oxygen contents can give very different values."], "caution": "Some of these results are doubtful; see the notes after them.", "substrate": {"formula": "HfO2", "space_group": "P2_1/c", "lattice_lengths_A": [5.093, 5.17, 5.267], "face": "(10-1)", "cells_in_the_ending": 1, "outer_planes_before_relaxing": "O, HfO at 0.7 Å, HfO at 1.1 Å, O₂ at 1.9 Å (the cut goes through a plane of O₂, and leaves it partly filled, with O)", "on_the_relaxed_bare_face": "each element's outermost atom lies at a depth of 0.0 Å for O and 1.0 Å for Hf", "hse06_gap_eV": 5.67, "r2scan_rvv10_gap_without_spin_orbit_coupling_eV": 4.57, "spin_orbit_coupling_included": true, "bare_ionisation_energy_eV": 7.58, "bare_electron_affinity_eV": 1.91}, "film": {"formula": "CaNb2O4", "space_group": "Pbcm", "lattice_lengths_A": [5.048, 11.88, 5.831], "face": "(011)", "cells_in_the_ending": 1, "outer_planes_before_relaxing": "Nb, O₄ at 0.7 Å, Ca₂Nb₂ at 1.3 Å, O₄ at 2.0 Å (the cut goes through a plane of Nb₂, and leaves it partly filled, with Nb)", "on_the_relaxed_bare_face": "each element's outermost atom lies at a depth of 0.0 Å for Nb, 0.3 Å for O and 1.1 Å for Ca", "note": "The lattice lengths are the unstrained crystal's, and the bare levels the strained film's.", "hse06_gap_eV": 2.09, "r2scan_rvv10_gap_without_spin_orbit_coupling_eV": 1.5, "spin_orbit_coupling_included": true, "bare_ionisation_energy_eV": 3.84, "bare_electron_affinity_eV": 1.74}, "fit": "1 cell of CaNb₂O₄(011) on 2 of HfO₂(10-1), with [100] along [010], in 69.3 Å² and 246 atoms; the film is strained by +2.4% and +1.3% in the plane and −1.2% along its normal", "values": {"valence_offset_eV": 4.05, "conduction_offset_eV": 0.48, "work_of_separation_J_per_m2": 2.8, "shortest_distance_across_A": 1.96, "interface_dipole_eV": 0.31, "alignment": "staggered (type II), with the lower conduction edge in HfO₂ and the higher valence edge in CaNb₂O₄"}, "standard_errors": {}, "definitions": {"valence_offset_eV": "The film's valence edge less the substrate's.", "conduction_offset_eV": "The film's conduction edge less the substrate's.", "work_of_separation_J_per_m2": "The energy to part the interface into two relaxed slabs, with the film still strained.", "shortest_distance_across_A": "The shortest distance between an atom of the substrate and one of the film.", "interface_dipole_eV": "How far joining raises the film's levels against the substrate's, from where a common vacuum level puts them."}, "search": ["the learned potential PET-MAD, with D3's dispersion, relaxed 96 placings of 3 pairs of endings, and has a work of separation of 3.10 J/m² for this one", "HfO₂ ends, before relaxing and in one cell of its face, in O, HfO at 0.7 Å, HfO at 1.1 Å, O₂ at 1.9 Å (the cut goes through a plane of O₂, and leaves it partly filled, with O)", "CaNb₂O₄ ends, before relaxing and in one cell of its face, in Nb, O₄ at 0.7 Å, Ca₂Nb₂ at 1.3 Å, O₄ at 2.0 Å (the cut goes through a plane of Nb₂, and leaves it partly filled, with Nb)"], "other_endings": ["in the same DFT with CaNb₂O₄ ending in Nb, O₄ at 0.6 Å, Ca₂Nb₂ at 1.3 Å, O₄ at 2.0 Å (the cut goes through a plane of Nb₂, and leaves it partly filled, with Nb), which ranks 0.48 J/m² behind: valence offset +3.93 eV, conduction offset +0.36 eV, dipole +0.10 eV and work of separation 2.25 J/m², with a bare ionisation energy of 3.75 eV for CaNb₂O₄ and O–Hf nearest across (its joined cell's furthest atom, of O, moved 0.76 Å; less sure, for a field in a slab, next to no gap in the joined cell and states deep in a bare slab's gap)", "in the same DFT with CaNb₂O₄ ending in O, Nb at 0.6 Å, O₃ at 1.2 Å, Ca₂Nb₂ at 1.9 Å (the cut goes through a plane of O₄, and leaves it partly filled, with O), which ranks 0.76 J/m² behind: valence offset +3.24 eV, conduction offset −0.33 eV, dipole −0.36 eV and work of separation 1.94 J/m², with a bare ionisation energy of 3.98 eV for CaNb₂O₄ and Nb–O nearest across (its joined cell's furthest atom, of O, moved 1.53 Å; less sure, for next to no gap in the joined cell, states deep in a bare slab's gap and a rearranged joined cell)"], "bonding": "shortest distance across 1.96 Å (O–Hf, the film's atom first); contacts within 1.17 times their covalent radii and 0.7 Å of both atoms' shortest: O–Hf 5.8 per nm² at 1.96–2.38 Å, Nb–O 7.2 per nm² at 2.05–2.25 Å, Ca–O 4.3 per nm² at 2.38–2.60 Å", "structure": {"cell_A": [[5.17, 0.0, 0.0], [0.0, 13.402, 0.0], [0.0, 0.0, 57.6]], "symbols": "O Hf O O Hf O O Hf O O Hf O O Hf O O Hf O O Hf O O Hf O O Hf O O Hf O O Hf O O Hf O O Hf O O Hf O O Hf O O Hf O O Hf O O Hf O O Hf O O Hf O O Hf O O Hf O O Hf O O Hf O O Hf O O Hf O O Hf O O Hf O O Hf O O Hf O O Hf O O Hf O O Hf O O Hf O O Hf O O Hf O O Hf O O Hf O O Hf O O Hf O Nb O O O O Ca Nb Nb Ca O O O O Nb Nb O O O O Ca Nb Nb Ca O O O O Nb Nb O O O O Ca Nb Nb Ca O O O O Nb Nb O O O O Ca Nb Nb Ca O O O O Nb Nb O O O O Ca Nb Nb Ca O O O O Nb Nb O O O O Ca Nb Nb Ca O O O O Nb Nb O O O O Ca Nb Nb Ca O O O O Nb Nb O O O O Ca Nb Nb Ca O O O O Nb Nb O O O O Ca Nb Nb Ca O O O O Nb", "substrate_atoms": 120, "positions_from_the_learned_potential_A": [[4.76, 5.87, 7.25], [5.0, 0.94, 8.19], [3.95, 2.89, 8.16], [1.23, 2.55, 8.37], [0.09, 4.4, 8.57], [0.97, 6.37, 9.21], [3.5, 0.72, 9.42], [2.74, 2.69, 9.86], [3.85, 4.68, 10.06], [1.33, 4.21, 10.4], [2.38, 6.15, 10.61], [1.71, 1.39, 11.14], [4.29, 2.51, 11.33], [4.95, 4.4, 11.98], [3.93, 6.39, 12.13], [1.25, 5.92, 12.4], [0.21, 1.22, 12.5], [0.85, 3.14, 13.17], [3.43, 4.24, 13.33], [2.8, 6.17, 13.96], [3.84, 1.45, 14.1], [1.33, 0.97, 14.37], [2.37, 2.94, 14.51], [1.74, 4.88, 15.14], [4.32, 5.98, 15.3], [4.96, 1.21, 15.94], [3.92, 3.19, 16.08], [1.25, 2.71, 16.34], [0.21, 4.68, 16.48], [0.85, 6.62, 17.12], [3.43, 1.02, 17.28], [2.8, 2.96, 17.91], [3.84, 4.93, 18.05], [1.33, 4.45, 18.32], [2.37, 6.43, 18.46], [1.74, 1.66, 19.09], [4.32, 2.76, 19.25], [4.96, 4.7, 19.89], [3.92, 6.67, 20.03], [1.25, 6.19, 20.29], [0.21, 1.47, 20.43], [0.85, 3.4, 21.07], [3.43, 4.5, 21.23], [2.8, 6.41, 21.84], [3.84, 1.75, 22.1], [1.31, 1.22, 22.28], [2.32, 3.2, 22.41], [1.63, 5.12, 22.97], [4.14, 6.27, 23.44], [4.95, 1.5, 23.9], [3.92, 3.5, 24.27], [1.26, 2.94, 24.21], [0.29, 4.93, 24.44], [0.96, 0.14, 24.9], [3.66, 1.25, 25.5], [2.94, 3.1, 26.1], [4.22, 5.62, 26.45], [1.66, 4.68, 26.03], [2.43, 6.61, 26.19], [1.53, 1.89, 26.81], [4.76, 12.57, 7.25], [5.0, 7.64, 8.19], [3.95, 9.59, 8.16], [1.23, 9.25, 8.37], [0.09, 11.1, 8.57], [0.97, 13.07, 9.21], [3.5, 7.42, 9.42], [2.74, 9.39, 9.86], [3.85, 11.38, 10.06], [1.33, 10.91, 10.4], [2.38, 12.85, 10.61], [1.71, 8.09, 11.14], [4.29, 9.22, 11.33], [4.95, 11.1, 11.98], [3.93, 13.09, 12.13], [1.25, 12.62, 12.4], [0.21, 7.92, 12.5], [0.85, 9.84, 13.17], [3.43, 10.94, 13.33], [2.8, 12.87, 13.96], [3.84, 8.15, 14.1], [1.33, 7.67, 14.37], [2.37, 9.64, 14.51], [1.74, 11.58, 15.14], [4.32, 12.68, 15.3], [4.96, 7.91, 15.94], [3.92, 9.89, 16.08], [1.25, 9.41, 16.34], [0.21, 11.38, 16.48], [0.85, 13.32, 17.12], [3.43, 7.72, 17.28], [2.8, 9.66, 17.91], [3.84, 11.63, 18.05], [1.33, 11.15, 18.32], [2.37, 13.13, 18.46], [1.74, 8.36, 19.09], [4.32, 9.46, 19.25], [4.96, 11.4, 19.89], [3.92, 13.37, 20.03], [1.25, 12.89, 20.29], [0.21, 8.17, 20.43], [0.85, 10.11, 21.07], [3.43, 11.2, 21.23], [2.78, 13.15, 21.85], [3.84, 8.39, 22.02], [1.32, 7.93, 22.27], [2.36, 9.92, 22.36], [1.67, 11.82, 22.99], [4.2, 12.96, 23.34], [4.99, 8.2, 23.77], [3.91, 10.15, 24.0], [1.31, 9.67, 24.23], [0.21, 11.65, 24.39], [0.98, 6.89, 24.85], [3.8, 8.13, 25.5], [2.78, 10.02, 25.8], [3.82, 11.82, 26.12], [1.31, 11.39, 26.16], [2.3, 13.3, 26.33], [1.48, 8.66, 26.71], [5.03, 5.95, 50.35], [1.26, 7.21, 50.01], [1.04, 0.43, 49.97], [4.29, 11.06, 49.62], [3.96, 4.33, 49.73], [4.93, 2.1, 49.24], [0.52, 12.33, 49.04], [2.22, 5.46, 49.15], [5.14, 8.95, 49.11], [3.99, 6.7, 48.64], [4.13, 13.39, 48.34], [1.55, 10.53, 48.52], [1.35, 3.69, 48.42], [3.3, 11.49, 47.81], [4.85, 4.87, 47.81], [1.6, 12.66, 47.3], [1.4, 5.99, 47.29], [3.99, 2.99, 47.18], [4.12, 9.66, 47.13], [3.06, 7.45, 46.56], [2.26, 4.15, 46.55], [0.69, 10.86, 46.54], [3.05, 0.88, 46.51], [4.1, 12.04, 45.94], [3.99, 5.34, 45.92], [1.42, 2.33, 45.84], [1.56, 9.05, 45.84], [4.88, 3.45, 45.28], [3.24, 10.22, 45.23], [1.4, 4.61, 44.69], [1.51, 11.34, 44.66], [4.11, 8.34, 44.58], [4.03, 1.61, 44.53], [5.08, 12.84, 43.98], [0.68, 9.53, 43.96], [2.29, 2.83, 43.96], [5.08, 6.22, 43.95], [4.03, 4.04, 43.4], [4.11, 10.72, 43.35], [1.52, 7.71, 43.25], [1.4, 1.04, 43.23], [3.24, 8.83, 42.69], [4.89, 2.22, 42.65], [1.56, 10.01, 42.1], [1.45, 3.34, 42.08], [4.02, 0.33, 41.99], [4.11, 7.01, 41.94], [3.05, 4.83, 41.39], [2.29, 1.53, 41.38], [0.68, 8.23, 41.38], [3.06, 11.62, 41.37], [4.1, 9.44, 40.81], [4.02, 2.72, 40.76], [1.45, 13.11, 40.67], [1.57, 6.44, 40.65], [4.89, 0.83, 40.1], [3.24, 7.62, 40.06], [1.4, 2.01, 39.52], [1.51, 8.74, 39.5], [4.11, 5.73, 39.41], [4.03, 12.41, 39.36], [5.08, 10.23, 38.81], [0.68, 6.92, 38.79], [2.29, 0.22, 38.79], [5.08, 3.62, 38.78], [4.03, 1.44, 38.23], [4.11, 8.12, 38.18], [1.52, 5.11, 38.08], [1.4, 11.84, 38.06], [3.24, 6.23, 37.52], [4.89, 13.02, 37.48], [1.56, 7.41, 36.93], [1.45, 0.74, 36.91], [4.02, 11.13, 36.82], [4.11, 4.41, 36.77], [3.05, 2.23, 36.22], [2.29, 12.33, 36.21], [0.68, 5.62, 36.21], [3.06, 9.02, 36.2], [4.1, 6.84, 35.64], [4.02, 0.11, 35.59], [1.45, 10.51, 35.5], [1.57, 3.84, 35.48], [4.89, 11.63, 34.93], [3.24, 5.02, 34.89], [1.4, 12.81, 34.35], [1.51, 6.14, 34.33], [4.11, 3.13, 34.24], [4.03, 9.81, 34.19], [5.08, 7.63, 33.64], [0.68, 4.32, 33.62], [2.29, 11.02, 33.62], [5.08, 1.02, 33.61], [4.03, 12.24, 33.06], [4.11, 5.52, 33.01], [1.52, 2.51, 32.91], [1.4, 9.24, 32.89], [3.23, 3.6, 32.34], [4.89, 10.42, 32.31], [1.54, 4.77, 31.74], [1.45, 11.52, 31.74], [4.02, 8.52, 31.69], [4.1, 1.78, 31.61], [3.08, 12.93, 30.92], [2.29, 9.7, 31.05], [0.66, 2.97, 31.03], [3.05, 6.38, 31.08], [4.09, 4.16, 30.46], [4.03, 10.84, 30.39], [1.43, 7.87, 30.45], [1.56, 1.2, 30.34], [4.9, 8.96, 29.8], [3.28, 2.35, 29.72], [1.4, 10.1, 29.18], [1.53, 3.37, 29.12], [4.13, 0.5, 29.02], [4.07, 7.09, 29.15], [5.11, 4.85, 28.47], [0.6, 1.54, 28.56], [2.32, 8.28, 28.58], [5.06, 11.61, 28.16], [3.98, 9.47, 27.83], [4.11, 2.89, 27.81], [1.49, 13.16, 28.16], [1.4, 6.5, 27.96], [4.88, 7.63, 27.29]], "relaxed_positions_A": [[4.76, 5.87, 7.25], [5.0, 0.94, 8.19], [3.95, 2.89, 8.16], [1.23, 2.55, 8.37], [0.09, 4.4, 8.57], [0.97, 6.37, 9.21], [3.5, 0.72, 9.42], [2.74, 2.69, 9.86], [3.85, 4.68, 10.06], [1.33, 4.21, 10.4], [2.38, 6.15, 10.61], [1.71, 1.39, 11.14], [4.29, 2.51, 11.33], [4.95, 4.4, 11.98], [3.93, 6.39, 12.13], [1.25, 5.92, 12.4], [0.21, 1.22, 12.5], [0.85, 3.14, 13.17], [3.43, 4.24, 13.33], [2.8, 6.17, 13.96], [3.84, 1.45, 14.1], [1.33, 0.97, 14.37], [2.37, 2.94, 14.51], [1.74, 4.88, 15.14], [4.32, 5.98, 15.3], [4.96, 1.21, 15.94], [3.92, 3.19, 16.08], [1.25, 2.71, 16.34], [0.21, 4.68, 16.48], [0.85, 6.62, 17.12], [3.43, 1.02, 17.28], [2.8, 2.96, 17.91], [3.84, 4.93, 18.05], [1.33, 4.45, 18.32], [2.37, 6.43, 18.46], [1.74, 1.66, 19.09], [4.32, 2.76, 19.25], [4.96, 4.7, 19.89], [3.92, 6.67, 20.03], [1.25, 6.19, 20.29], [0.21, 1.47, 20.43], [0.85, 3.4, 21.07], [3.43, 4.5, 21.23], [2.8, 6.41, 21.88], [3.84, 1.75, 22.09], [1.32, 1.22, 22.25], [2.32, 3.21, 22.44], [1.61, 5.15, 22.97], [4.13, 6.27, 23.44], [4.95, 1.49, 23.91], [3.88, 3.5, 24.26], [1.2, 2.96, 24.16], [0.28, 4.92, 24.48], [0.98, 0.13, 24.85], [3.68, 1.24, 25.5], [2.95, 3.06, 26.16], [4.28, 5.65, 26.43], [1.7, 4.68, 25.99], [2.46, 6.6, 26.16], [1.47, 1.89, 26.7], [4.76, 12.57, 7.25], [5.0, 7.64, 8.19], [3.95, 9.59, 8.16], [1.23, 9.25, 8.37], [0.09, 11.1, 8.57], [0.97, 13.07, 9.21], [3.5, 7.42, 9.42], [2.74, 9.39, 9.86], [3.85, 11.38, 10.06], [1.33, 10.91, 10.4], [2.38, 12.85, 10.61], [1.71, 8.09, 11.14], [4.29, 9.22, 11.33], [4.95, 11.1, 11.98], [3.93, 13.09, 12.13], [1.25, 12.62, 12.4], [0.21, 7.92, 12.5], [0.85, 9.84, 13.17], [3.43, 10.94, 13.33], [2.8, 12.87, 13.96], [3.84, 8.15, 14.1], [1.33, 7.67, 14.37], [2.37, 9.64, 14.51], [1.74, 11.58, 15.14], [4.32, 12.68, 15.3], [4.96, 7.91, 15.94], [3.92, 9.89, 16.08], [1.25, 9.41, 16.34], [0.21, 11.38, 16.48], [0.85, 13.32, 17.12], [3.43, 7.72, 17.28], [2.8, 9.66, 17.91], [3.84, 11.63, 18.05], [1.33, 11.15, 18.32], [2.37, 13.13, 18.46], [1.74, 8.36, 19.09], [4.32, 9.46, 19.25], [4.96, 11.4, 19.89], [3.92, 13.37, 20.03], [1.25, 12.89, 20.29], [0.21, 8.17, 20.43], [0.85, 10.11, 21.07], [3.43, 11.2, 21.23], [2.78, 13.15, 21.88], [3.85, 8.39, 22.01], [1.33, 7.93, 22.25], [2.37, 9.93, 22.38], [1.67, 11.82, 22.97], [4.21, 12.96, 23.32], [4.99, 8.21, 23.77], [3.91, 10.15, 23.98], [1.3, 9.67, 24.22], [0.21, 11.65, 24.41], [0.96, 6.91, 24.86], [3.8, 8.14, 25.47], [2.82, 10.03, 25.82], [3.86, 11.82, 26.1], [1.34, 11.39, 26.13], [2.31, 13.3, 26.33], [1.52, 8.67, 26.69], [5.05, 5.93, 50.36], [1.28, 7.19, 50.02], [1.06, 0.41, 49.98], [4.31, 11.04, 49.63], [3.99, 4.32, 49.74], [4.95, 2.08, 49.25], [0.54, 12.31, 49.06], [2.24, 5.44, 49.16], [5.16, 8.93, 49.12], [4.01, 6.68, 48.65], [4.16, 13.37, 48.35], [1.57, 10.51, 48.53], [1.37, 3.67, 48.43], [3.33, 11.47, 47.82], [4.87, 4.85, 47.82], [1.62, 12.64, 47.31], [1.42, 5.97, 47.3], [4.01, 2.97, 47.19], [4.14, 9.64, 47.14], [3.08, 7.43, 46.57], [2.28, 4.13, 46.56], [0.71, 10.84, 46.55], [3.08, 0.86, 46.52], [4.13, 12.02, 45.95], [4.01, 5.32, 45.93], [1.44, 2.31, 45.86], [1.58, 9.04, 45.85], [4.9, 3.43, 45.29], [3.26, 10.2, 45.24], [1.42, 4.59, 44.7], [1.53, 11.32, 44.68], [4.14, 8.32, 44.59], [4.05, 1.59, 44.54], [5.1, 12.82, 43.99], [0.7, 9.51, 43.97], [2.31, 2.81, 43.97], [5.1, 6.2, 43.96], [4.05, 4.02, 43.41], [4.13, 10.7, 43.36], [1.54, 7.69, 43.26], [1.42, 1.03, 43.24], [3.26, 8.81, 42.7], [4.91, 2.2, 42.66], [1.58, 9.99, 42.11], [1.47, 3.32, 42.09], [4.05, 0.31, 42.0], [4.13, 6.99, 41.95], [3.07, 4.81, 41.4], [2.31, 1.51, 41.39], [0.7, 8.21, 41.39], [3.08, 11.6, 41.38], [4.13, 9.42, 40.82], [4.04, 2.7, 40.77], [1.47, 13.09, 40.68], [1.59, 6.42, 40.66], [4.91, 0.81, 40.11], [3.26, 7.6, 40.07], [1.42, 1.99, 39.53], [1.53, 8.72, 39.51], [4.14, 5.71, 39.42], [4.05, 12.39, 39.37], [5.1, 10.21, 38.82], [0.7, 6.91, 38.8], [2.31, 0.2, 38.8], [5.1, 3.6, 38.79], [4.05, 1.42, 38.24], [4.13, 8.1, 38.19], [1.54, 5.09, 38.09], [1.42, 11.83, 38.07], [3.26, 6.21, 37.53], [4.91, 13.0, 37.49], [1.58, 7.39, 36.94], [1.47, 0.72, 36.92], [4.05, 11.11, 36.83], [4.13, 4.39, 36.78], [3.07, 2.21, 36.23], [2.31, 12.31, 36.22], [0.7, 5.6, 36.22], [3.08, 9.0, 36.21], [4.13, 6.82, 35.65], [4.04, 0.1, 35.6], [1.47, 10.49, 35.51], [1.59, 3.82, 35.49], [4.91, 11.61, 34.94], [3.26, 5.0, 34.9], [1.42, 12.79, 34.36], [1.53, 6.12, 34.34], [4.14, 3.11, 34.25], [4.05, 9.79, 34.2], [5.1, 7.61, 33.65], [0.7, 4.3, 33.63], [2.31, 11.0, 33.63], [5.1, 1.0, 33.62], [4.05, 12.22, 33.07], [4.13, 5.5, 33.02], [1.54, 2.49, 32.92], [1.42, 9.22, 32.9], [3.26, 3.59, 32.35], [4.91, 10.4, 32.32], [1.58, 4.77, 31.76], [1.48, 11.5, 31.75], [4.04, 8.52, 31.68], [4.12, 1.77, 31.63], [3.1, 12.98, 30.96], [2.31, 9.69, 31.07], [0.69, 2.98, 31.06], [3.08, 6.35, 31.09], [4.11, 4.18, 30.48], [4.05, 10.83, 30.41], [1.47, 7.86, 30.43], [1.56, 1.21, 30.41], [4.91, 8.98, 29.81], [3.26, 2.32, 29.72], [1.41, 10.1, 29.18], [1.54, 3.43, 29.17], [4.2, 0.45, 29.06], [4.07, 7.13, 29.11], [5.13, 4.86, 28.51], [0.7, 1.58, 28.58], [2.32, 8.3, 28.57], [5.04, 11.71, 28.26], [3.99, 9.47, 27.81], [4.15, 2.94, 27.78], [1.53, 13.15, 28.12], [1.42, 6.51, 27.93], [4.92, 7.63, 27.26]], "largest_force_eV_per_A": 0.067}, "notes_on_the_results": {"warnings": ["HfO₂'s bare levels, and so the dipole, are those of its partly filled plane, and may be far from a real surface's. So may the line-up, where the crystals hardly bond.", "Alone, the slab of CaNb₂O₄ carries a field, by which its bare levels were moved 0.13 eV.", "Alone, the slab of CaNb₂O₄ has states deep in its gap, as a face that isn't fully reconstructed does. Its bare levels, the dipole and the work may therefore be far from a real surface's, and so may the line-up where the crystals hardly bond.", "The joined cell has next to no gap in r²SCAN, so the offsets depend on how the states there are filled."]}, "run_times": ["structure search with the learned potential PET-MAD and D3 (246 atoms): 1,170 s on 16 vCPUs (AMD EPYC).", "r²SCAN+rVV10 potentials and edges of a bulk crystal in our DFT code, 2 runs (12 to 28 atoms): 12 to 13 s each on 16 vCPUs (AMD EPYC, Intel Xeon).", "HSE06 band edges of a bulk crystal in our DFT code (12 atoms): 9 s on 16 vCPUs (AMD EPYC).", "HSE06 band edges of a bulk crystal in our DFT code (28 atoms): 9 s on 60 vCPUs (AMD EPYC).", "r²SCAN+rVV10 relaxation of a slab in our DFT code, 7 runs (120 to 246 atoms): 277 to 4,037 s each on 16 vCPUs (AMD EPYC, Intel Xeon).", "r²SCAN+rVV10 single point of a slab in our DFT code, 7 runs (120 to 246 atoms): 82 to 826 s each on 16 vCPUs (AMD EPYC, Intel Xeon)."]}